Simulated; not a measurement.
{"formula": "CsLaTe3O8", "space_group": "P-1", "property": "Bader charges", "method": {"name": "r²SCAN, with Bader's analysis of the density", "program": "our DFT code", "known_error": "In our tests on over 100 crystals, our DFT code's and VASP's mean charges of an element differed by 0.01 e in the median, and by about 0.3 e at most, in perchlorates, where our DFT code's match a calculation with all the electrons."}, "notes": ["A Bader charge is not an oxidation state: in a salt it's usually smaller, and in an alloy it also counts how the atoms share the space.", "Our own script averages the atoms' charges, and gives any maximum of the density on a bond between two like atoms of a non-metal or metalloid to those atoms.", "The values leave out spin–orbit coupling.", "The remaining notes are on the crystal's structure and ground state.", "The gap in r²SCAN is typically 20 to 30% too narrow, by our tests."], "values": {"mean_charges_e": {"Cs": 0.9, "La": 2.27, "Te": 2.34, "O": -1.27}, "mean_basin_volumes_Å3": {"Cs": 36.8, "La": 19.0, "Te": 17.8, "O": 16.4}}, "structure": {"cell": {"a": 7.442, "b": 7.449, "c": 10.8, "alpha": 110.13, "beta": 90.11, "gamma": 119.01}, "sites": [["Cs", "2i", 0.1402, 0.285, 0.4264], ["La", "1a", 0, 0, 0], ["La", "1f", 0.5, 0, 0.5], ["Te", "2i", 0.0804, 0.6239, 0.1793], ["Te", "2i", 0.4339, 0.8579, 0.8186], ["Te", "2i", 0.4369, 0.3819, 0.8201], ["O", "2i", 0.0508, 0.8439, 0.152], ["O", "2i", 0.1473, 0.7384, 0.3658], ["O", "2i", 0.202, 0.8918, 0.8462], ["O", "2i", 0.2744, 0.5389, 0.7987], ["O", "2i", 0.3081, 0.3542, 0.1528], ["O", "2i", 0.3746, 0.2319, 0.6347], ["O", "2i", 0.3843, 0.7698, 0.1677], ["O", "2i", 0.4086, 0.7785, 0.6342]], "relaxed_in": "r²SCAN", "starting_structure": "a guess, made by putting other elements into another crystal's structure, and relaxing or resizing it with learned potentials"}, "ground_state": {"method": "r²SCAN", "program": "our DFT code", "energy_above_hull_meV_per_atom": 0, "magnetic_order": "none"}, "notes_on_the_results": {"notes": ["The remaining notes are on the crystal's structure and ground state.", "The crystal's relaxation began in space group P1 with 26 atoms in the primitive cell, and ended within 0.03 Å of the higher symmetry of space group P-1."]}, "run_times": {"this_property": ["Our DFT code, r²SCAN single point with Bader charges (26 atoms, 100 k-points): 43 s on 16 vCPUs (Intel Xeon)."]}}